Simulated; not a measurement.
{"formula": "Rb3ReF8", "space_group": "P6_3mc", "property": "effective masses", "method": {"name": "r²SCAN without spin–orbit coupling or phonons, as the bare bands' conductivity masses, averaged over each edge's carriers at 300 K", "program": "The DFT code and BoltzTraP2 26.3.1"}, "notes": ["A carrier's mass is the harmonic mean over directions.", "The distance to the next band is the least at one k-point, among the states within 0.1 eV of the edge.", "A density-of-states mass is that of one band with both spins which would hold as many carriers.", "Spin–orbit coupling on its heavy atoms can change the masses markedly.", "The moments are held in their order, which a real crystal may have lost at 300 K. Another order, even of nearly the same energy, can halve or double a heavy mass.", "Values are capped at 50 mₑ. A heavier mass is only rough, and the interpolation's noise can make it far too light.", "The remaining notes are on the crystal's structure and ground state.", "With spin–orbit coupling a gap in r²SCAN is usually too narrow, so it needn't be nearer the real one than the gap without.", "The magnetic orders were compared without spin–orbit coupling, which is strong on Re, and can change which is lowest.", "r²SCAN can choose the wrong magnetic order, or give one to a crystal that really has none."], "caution": "Some of these results are doubtful; see the notes after them.", "values": {"electron_mass_mₑ": "over 50", "electron_masses_by_direction_mₑ": {"in the ab plane": "over 50", "along c": "over 50"}, "electron_density_of_states_mass_mₑ": 31, "effective_density_of_conduction_states_at_300_K_per_cm3": 4.4e+21, "conduction_bottom_at": "A", "distance_to_the_next_conduction_band_of_its_spin_eV": 0.0, "distance_to_the_conduction_bottom_of_the_other_spin_eV": 0.34, "hole_mass_mₑ": "over 50", "hole_masses_by_direction_mₑ": {"in the ab plane": "over 50", "along c": "over 50"}, "hole_density_of_states_mass_mₑ": 19, "effective_density_of_valence_states_at_300_K_per_cm3": 2.1e+21, "valence_top_at": "K", "distance_to_the_next_valence_band_of_its_spin_eV": 0.0, "distance_to_the_valence_top_of_the_other_spin_eV": 1.08}, "structure": {"cell": {"a": 8.535, "c": 6.55}, "sites": [["Rb", "6c", 0.1559, 0.8441, 0], ["Re", "2b", "1/3", "2/3", 0.4924], ["F", "2a", 0, 0, 0.2551], ["F", "2b", "1/3", "2/3", 0.7895], ["F", "6c", 0.2059, 0.7941, 0.5758], ["F", "6c", 0.4345, 0.5655, 0.3045]], "relaxed_in": "r²SCAN", "starting_structure": "a guess, made by putting other elements into another crystal's structure, and relaxing or resizing it with learned potentials"}, "ground_state": {"method": "r²SCAN", "program": "dft", "energy_above_hull_meV_per_atom": 0, "magnetic_order": "ferromagnetic", "kind_of_order_is_decided_in_this_method": false}, "notes_on_the_results": {"notes": ["Electrons, whose edge lies at A: 150 mₑ in the ab plane and 110 along c, with a harmonic mean of 130. Their density-of-states mass, that of one band with both spins which would hold as many carriers as all their valleys do, is 31.2 mₑ. Four bands of one spin meet at the edge, to within 5 meV. The other spin's edge lies about 0.34 eV higher.", "Holes, whose edge lies at K: 83 mₑ in the ab plane and 76 along c, with a harmonic mean of 81. Their density-of-states mass, that of one band with both spins which would hold as many carriers as all their valleys do, is 19.4 mₑ. At the edge's own wavevector, the next band of its spin lies 0.03 eV lower. Among the states within 0.1 eV of the edge, that vertical distance falls to zero. The other spin's edge lies about 1.08 eV lower.", "The remaining notes are on the crystal's structure and ground state.", "Learned potentials relaxed some other structures of this formula and put them higher, and DFT didn't calculate them, so one may still be lower.", "The magnetic order is undecided, since the lowest states are too close to rank with confidence.", "Without a U, the gap in r²SCAN of a compound with moments on an open d shell can be several times too narrow."], "on_the_method": {"known_error": "We have no test on magnets or on bands as narrow as its electrons' and holes', whose masses depend strongly on the functional, and whose real carriers often hop as small polarons."}}, "run_times": {"this_property": ["r²SCAN single point with band energies, 4 runs (24 atoms, 150 k-points, spin-polarised): from 31 s (bands at 20 k-points) to 3.3 min (bands at 320 k-points) on 16 vCPUs, summing to 6.3 min.", "BoltzTraP2, band interpolation and Boltzmann transport (24 atoms, 10 bands, 20 irreducible k-points): 3 s on 4 vCPUs (AMD EPYC).", "Together these used 1.7 vCPU-hours."]}}